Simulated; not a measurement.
{"what": "One Ar atom of 50 eV hits bare amorphous Al₂O₃, along the normal, as an ion from a plasma would", "aimed_at": "point 2 of an evenly scattered sequence", "series": "Other records change one of the energy, the projectile, the angle, the aim and the surface.", "method": "Born–Oppenheimer dynamics on r²SCAN forces from plane-wave PAW DFT in VASP, at a cutoff of 400 eV, with the PAW files Al_GW, O_GW_new, H_GW and Ar_GW, the Γ point, Gaussian smearing of 0.08 eV and no dipole correction. Our script moved the atoms by velocity Verlet, with a varying time step. The slab was relaxed in r²SCAN, to forces of 0.03 eV/Å, and starts at rest, with no thermal or zero-point motion. The Ar arrives as a neutral atom with 50 eV far from the surface, and stands for an ion that has been neutralised on its way in. The atoms at the slab's back are on weak springs, with friction and a mass of at least 16 daltons, so that they take up the shock as a deep solid would. Atoms over 6.0 Å to the side of the first contact have a weaker friction, which takes up what would have spread sideways, unless the projectile has touched them or they're off their sites. Spin-polarised states are tried as atoms come loose. They're also tried every 70 steps while a bond is broken. From 264 fs on, up to 32 more trials come every four steps while a recoil of B, C, N, O, S, Se, Mo or W that has been torn from its bonds has no moment, or has come back with a high spin (when a lower one is tried), and up to 20 of them every ten steps while a bond is broken and there's no spin. A torn recoil counts as loose. If a trial's state is lower, and the atom or group that gains the moment is loose, that gets the difference back as motion, having been pulled back by too high a state. Otherwise the difference is lost. Whatever comes clear of the slab is taken out of the cell, and its energy is corrected for the rest of its way by calculating it and the slab apart. The run ends 60 fs after the last atom had 1 eV or was on its way out, or at a limit of time or steps. It goes on for up to 510 fs after the hardest collision while a halogen, or a projectile heavier than He, is driven in and most of the energy is potential, since it may then rebound. If a bond has changed, an atom other than H is over 2 Å from its place, or the slab has gained or lost an atom, it's then relaxed with its back held, which is a sudden quench.", "surface": "The slab was cut from a glass that the learned potential PET-MAD-S 1.6 quenched from the melt, and that r²SCAN+rVV10 relaxed to zero stress. Its lower part is held, and carries three split water molecules. That potential placed the water, and annealed the slab, and r²SCAN+rVV10 then chose among several forms. This is one patch of 1.1 nm² of one glass, whose sites differ from each other and from other patches'. For this impact it was repeated sideways, to 2 times the area. The cell is Al₇₂O₁₁₄H₁₂, over 222 Å², and 10.1 Å thick. Here only 60 atoms count as its back, and the rest are free.", "known_errors": "This is one trajectory, and no yield or mean. The first collision changes smoothly with the aim and the energy, but what leaves and what damage stays can change wholly with a shift of a few tenths of an Å, as a real surface's vibrations would bring. The surface is undamaged, where one under a plasma is soon disordered. The electrons stay in their ground state, so an ion's neutralisation energy and any heating of the electrons are left out. Along the part of its path that lies no more than 1 Å outside the slab, Lindhard and Scharff's formula puts the projectile's loss to them at 2.2 eV (4% of its energy), which is only a rough guide for so slow an atom, and ignores the slab's gap, which should lessen it. The usual cells' sizes and frictions were tested with the learned potential NEP89 and a ZBL repulsion, on 780 impacts of Ar at 25 to 75 eV on 13 surfaces, against cells of about 800 to 1,500 atoms, which for the amorphous ones were wider but no deeper. The projectile's fate was the same in 97%, and the energy that it kept differed by a mean 0.4% of the impact's. Where either cell lost an atom off its top, both lost as many in about 70%. The counts of broken bonds differed by 28% of their mean. This sort of impact hasn't been checked against measurements.", "depths": "Depths count down from the host's top, which is the highest atom of its own elements in the slab at rest, outside any loose molecule, and are negative above that. Bonds are judged by distance.", "first_atoms_near_the_line_of_flight_in_r²SCAN": [{"atom": "O", "depth_Å": 1.46, "off_the_line_by_Å": 0.83, "bonded_to": "3 Al", "its_shortest_bond_Å": 1.76, "Bader_charge_e": -1.66}, {"atom": "Al", "depth_Å": 1.92, "off_the_line_by_Å": 1.21, "bonded_to": "4 O", "its_shortest_bond_Å": 1.68, "Bader_charge_e": 2.46}, {"atom": "Al", "depth_Å": 1.72, "off_the_line_by_Å": 1.8, "bonded_to": "4 O", "its_shortest_bond_Å": 1.7, "Bader_charge_e": 2.48}, {"atom": "O", "depth_Å": 3.6, "off_the_line_by_Å": 0.75, "bonded_to": "3 Al", "its_shortest_bond_Å": 1.76, "Bader_charge_e": -1.67}], "the_trajectory_in_r²SCAN": {"fs": 307, "steps": 143, "the_projectile's_greatest_depth_Å": 5.11, "its_closest_approaches_Å": {"Al": 1.62, "O": 1.54}, "greatest_kinetic_energy_of_one_of_the_slab's_atoms_eV": {"Al": {"in_the_trajectory": 7.17, "from_a_head-on_collision_of_two_free_atoms": 48.12}, "O": {"in_the_trajectory": 12.88, "from_a_head-on_collision_of_two_free_atoms": 40.84}}, "where_the_energy_is_at_the_end_eV": {"the_motion_of_all_that_left": 0.0, "the_motion_of_all_that_stayed": 12.49, "potential_energy": 18.44, "taken_up_by_friction": 19.47, "lost_by_the_total's_error": -0.41}, "some_steps": {"columns": ["fs", "the projectile's depth, Å", "its kinetic energy, eV", "its nearest atom, Å", "the slab's kinetic energy, eV", "the potential energy, eV"], "rows": [[0.8, -1.77, 50.02, "O 3.33", 0.0, -0.02], [5.0, -1.12, 49.79, "O 2.71", 0.0, 0.2], [9.2, -0.48, 47.86, "O 2.12", 0.04, 2.09], [13.5, 0.15, 39.12, "O 1.65", 1.3, 9.58], [17.1, 0.6, 27.26, "O 1.55", 7.44, 15.31], [19.1, 0.82, 21.68, "O 1.64", 11.92, 16.39], [26.5, 1.39, 12.18, "Al 1.77", 20.85, 16.97], [36.1, 1.89, 7.55, "O 2.01", 23.14, 19.35], [70.1, 2.96, 1.7, "Al 2.28", 15.65, 32.42], [113.7, 4.12, 2.24, "O 2.55", 14.72, 30.13], [217.4, 4.67, 0.18, "O 2.34", 18.06, 20.32], [298.7, 4.54, 0.14, "O 2.62", 12.66, 18.71]]}}, "the_hardest_collision": {"about": "The step with the greatest force on the projectile, before anything had left. Its potential energy counts from the slab at rest and the projectile far away, and is a single point in each method on r²SCAN's structures.", "fs": 17.1, "depth_Å": 0.6, "nearest_atom": "O", "distance_Å": 1.55, "r²SCAN_force_eV_per_Å": 34.4, "the_projectile's_kinetic_energy_eV": 27.26, "potential_energy_eV": {"r²SCAN": 15.31, "r²SCAN+rVV10": 15.13, "PBEsol": 14.58, "RPBE": 15.97}, "the_methods'_spread": "1.39 eV, which is 3% of the impact's energy"}, "afterwards": {"about": "The slab was relaxed in r²SCAN to forces of 0.07 eV/Å, which can leave a few tenths of an eV of strain. The lasting energy is that of this slab over the untouched slab's and the free projectile's. The other methods' are single points on r²SCAN's structures.", "lasting_energy_eV (negative is downhill)": {"r²SCAN": 4.27, "r²SCAN+rVV10": 3.98, "PBEsol": 3.59, "RPBE": 4.75}, "methods_on_its_sign": "they agree", "starting_places_with_no_like_atom_within_1_Å": "1 Al and 1 O", "the_projectile's_place": "-1.28 1.89 -4.52", "the_furthest_moves_of_over_1_Å": ["Al from 1.21 0.00 -1.92 to 2.35 -0.15 -2.82", "O from -5.80 -0.32 -2.51 to -6.93 -0.20 -2.06"]}, "starting_structure": {"about": "36 atoms at and beneath the first contact, relaxed in r²SCAN. All places are in Cartesian Å, with x and y from the aim, and z from the host's top. The line of flight crosses x = y = 0 at z = 2.01.", "cell": [[10.29, 10.699, 0.0], [-10.437, 10.699, 0.0], [0.0, 0.0, 24.1]], "r²SCAN_gap_on_these_k-points_eV": 4.3, "atoms": ["O 2.19 -3.83 0.00", "O 2.04 4.29 -0.64", "O 2.02 1.02 -0.84", "O -3.12 -0.73 -1.05", "Al 2.08 2.67 -1.16", "O -0.56 4.71 -1.18", "O -0.13 -3.57 -1.22", "Al -3.86 -2.27 -1.30", "O -0.30 -0.77 -1.46", "O -1.65 1.86 -1.58", "Al -1.80 0.10 -1.72", "Al -1.45 -4.59 -1.72", "O 3.71 2.92 -1.85", "Al 1.21 0.00 -1.92", "Al 0.33 -2.29 -2.23", "Al -0.72 3.32 -2.24", "Al -3.15 2.69 -2.25", "O 1.98 -1.58 -2.26", "O 4.56 -0.32 -2.51", "Al 4.32 1.43 -2.54", "O 0.95 2.84 -2.64", "O -4.30 1.55 -2.85", "O -4.01 -2.11 -3.13", "Al 3.51 -1.59 -3.15", "O -2.07 3.54 -3.39", "Al -4.04 -0.27 -3.40", "O -2.17 -0.10 -3.50", "O 0.62 0.41 -3.60", "O 3.14 1.43 -3.89", "O -0.29 -2.24 -3.90", "Al 1.46 1.89 -4.06", "Al -0.69 -0.53 -4.39", "O 3.39 -1.04 -4.83", "Al -0.70 -3.79 -4.89", "O 0.98 2.62 -5.54", "O -0.61 -0.21 -6.10"]}, "run_times": ["r²SCAN relaxation in VASP (198 atoms): 1,789 s on 32 vCPUs (AMD EPYC).", "single points of a free atom or molecule in VASP, in several spin states (r²SCAN) (1 atoms): 32 s on 16 vCPUs (AMD EPYC).", "a leg of a r²SCAN trajectory in VASP, 4 runs (199 atoms): 5,515 to 7,355 s each on 32 vCPUs (AMD EPYC).", "r²SCAN relaxation in VASP, after an impact (199 atoms): 3,444 s on 32 vCPUs (AMD EPYC).", "single points in VASP (r²SCAN, r²SCAN+rVV10, PBEsol, RPBE), 3 runs (198 to 199 atoms): 579 to 672 s each on 32 vCPUs (AMD EPYC).", "single points of a free atom or molecule in VASP, in several spin states (r²SCAN, r²SCAN+rVV10, PBEsol, RPBE) (1 atoms): 54 s on 16 vCPUs (AMD EPYC).", "r²SCAN single point in VASP, with Bader's charges by critic2 (198 atoms): 412 s on 32 vCPUs (AMD EPYC)."]}